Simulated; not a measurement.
{"formula": "Ca2AcNbO6", "space_group": "Pc", "property": "orbital make-up of the electronic states", "method": {"name": "r²SCAN, with Löwdin's projections of the states", "program": "our DFT code", "known_error": "In our tests on 61 crystals, our DFT code and VASP agreed within 0.05 eV on a centre and 1 point on a share nine times in ten, but another choice of orbitals often changes a share by 10 to 60% of itself, and typically moves a centre by 0.1 eV, or by 0.3 for an early metal's d and 0.7 for a metal's p."}, "notes": ["Our DFT code projects the states on free atoms' orbitals, made orthogonal by Löwdin's method, and our own script averages over energy, so counts and shares are approximate.", "A shell's centre is the mean energy of the middle 80% of its filled states, over all its element's atoms, and its marks are the means around their 10% and 90% points. Its count includes its share of the bonds, so a formally empty shell has one too.", "What a shell has below the lowest energy that is counted, as in the 2s bands of N, O and F, is left out, so its count can be short.", "Energies are from the valence-band top, and states are counted down to −12 eV. A shell may have gaps between its marks, so its centre is a mean and needn't be a level. Weight in a distant band can pull a mark far out, and the centre too.", "The shares of the highest filled and the lowest empty state are means over any states that are degenerate with them. Those within 0.3 eV can differ, since a flatter band nearby can outweigh that state.", "The rest of the states lies in shells that aren't named, such as most elements' outer s, or in no orbital, as between the atoms. Most metals' empty p shells aren't projected on, so their neighbours' counts and shares take in part of that weight.", "The empty d shell of Ca is projected on for the shares, and not for the counts.", "The d shells of Ca and Ac are wide enough to take in part of the neighbours' states, so their weight in the filled states can be too high.", "The f shell of Ac is empty in the free atom, so its count is mixed in from other states, and its weight in the filled states depends much on the projection.", "r²SCAN puts the empty f levels of Ac too low, so their share of the lowest empty states can be too high.", "The values leave out spin–orbit coupling.", "The remaining notes are on the crystal's structure and ground state.", "In a wide-gap oxide of Ti, V, Nb, Ta, Mo or W, the gap in r²SCAN is typically 0 to 15% below the measured edge of absorption, by our tests."], "values": {"filled_shells": {"Ac 6d": {"electrons_per_atom": 1.1, "centre_eV": -2.18, "lower_mark_eV": -3.5, "upper_mark_eV": -0.7}, "Ac 5f": {"electrons_per_atom": 0.4, "centre_eV": -1.57, "lower_mark_eV": -3.2, "upper_mark_eV": -0.4}, "Nb 4d": {"electrons_per_atom": 2.5, "centre_eV": -3.14, "lower_mark_eV": -3.6, "upper_mark_eV": -2.3}, "O 2p": {"electrons_per_atom": 5.0, "centre_eV": -1.55, "lower_mark_eV": -3.3, "upper_mark_eV": -0.3}}, "shares_within_0.3_eV_of_the_valence_band_top_percent": {"O 2p": 93, "Ca 3d": 2, "Ac 5f": 1, "Ac 6d": 1, "the rest": 3}, "shares_within_0.3_eV_of_the_conduction_band_bottom_percent": {"Nb 4d": 64, "O 2p": 15, "Ca 3d": 10, "Ac 6d": 5, "Ac 5f": 3, "the rest": 4}, "shares_of_the_highest_filled_state_percent": {"O 2p": 94, "Ca 3d": 1, "Ac 5f": 1, "the rest": 3}, "shares_of_the_lowest_empty_state_percent": {"Nb 4d": 63, "Ca 3d": 13, "O 2p": 12, "Ac 5f": 4, "Ac 6d": 4, "the rest": 4}}, "structure": {"cell": {"a": 5.738, "b": 5.934, "c": 10.037, "beta": 124.97}, "sites": [["Ca", "2a", 0, 0.1945, 0], ["Ca", "2a", 0.2281, 0.2499, 0.7458], ["Ac", "2a", 0.4652, 0.2954, 0.4931], ["Nb", "2a", 0.7249, 0.2466, 0.2423], ["O", "2a", 0.0506, 0.0585, 0.2919], ["O", "2a", 0.3905, 0.4296, 0.1916], ["O", "2a", 0.4725, 0.0215, 0.6808], ["O", "2a", 0.614, 0.2867, 0.015], ["O", "2a", 0.8626, 0.1998, 0.4741], ["O", "2a", 0.9603, 0.469, 0.8063]], "relaxed_in": "r²SCAN", "starting_structure": "a guess, made by putting other elements into another crystal's structure, and relaxing or resizing it with learned potentials"}, "ground_state": {"method": "r²SCAN", "program": "our DFT code", "energy_above_hull_meV_per_atom": 0, "magnetic_order": "none"}, "run_times": {"this_property": ["Our DFT code, r²SCAN single point with density of states, 2 runs (20 atoms, 75 k-points, 700-point k-mesh for the density of states): 2.5 to 3.2 min each on 16 vCPUs (Intel Xeon).", "Of these, the runs added for the analysis of the shells (methods run: r²SCAN) used 51 vCPU-minutes.", "Of these, the runs added for the analysis of the band edges (methods run: r²SCAN) used 39 vCPU-minutes.", "A calculation may also rest on runs that weren't added for it."]}}